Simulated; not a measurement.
{"formula": "Ra2ZrTiO6", "space_group": "Fm-3m", "property": "band gap", "method": {"name": "HSE06, without phonons or spin–orbit coupling, but for the values that name the coupling", "program": "dft", "known_error": "In our tests on 25 oxides of early transition metals to which it gave 2 to 4 eV, HSE06 missed the measured gap, mostly an edge of absorption, by 0.4 eV on average, and was usually too wide."}, "notes": ["The change that spin–orbit coupling makes to the gap is from HSE06 made self-consistent with it.", "The remaining notes are on the crystal's structure and ground state.", "Nearly all the compounds of Ra from which the hull is built are copies of like elements' compounds, so a missing competing phase is likelier than usual."], "values": {"band_gap_eV": 3.84, "gap_type": "direct", "valence_top_at": "Γ", "conduction_bottom_at": "Γ", "least_direct_gap_eV": 3.84, "band_gap_with_spin_orbit_eV": 3.68, "least_direct_gap_with_spin_orbit_eV": 3.68}, "structure": {"cell": {"a": 8.286}, "sites": [["Ra", "8c", 0.25, 0.25, 0.25], ["Zr", "4a", 0, 0, 0], ["Ti", "4b", 0.5, 0.5, 0.5], ["O", "24e", 0.2572, 0, 0]], "relaxed_in": "r²SCAN", "starting_structure": "a guess, made by putting other elements into another crystal's structure, with its cell estimated from like compounds, by learned potentials and a fit to DFT's volumes"}, "ground_state": {"method": "r²SCAN", "program": "dft", "energy_above_hull_meV_per_atom": 9, "band_gap_eV": 2.78, "band_gap_with_spin_orbit_eV": 2.68, "magnetic_order": "none"}, "run_times": {"this_property": ["HSE06 single point, 2 runs (10 atoms): 8 s (3×3×3 k-mesh) and 12 s (4×4×4 k-mesh) on 16 vCPUs (Intel Xeon).", "HSE06+SOC single point (10 atoms, 3×3×3 k-mesh): 2.6 min on 16 vCPUs (Intel Xeon).", "Together these used 47 vCPU-minutes."]}}